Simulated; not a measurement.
{"subject": "Segregation of Cl to the Σ11 (113)[1-10] symmetric tilt boundary of Au (fcc)", "series": ["Guests at the Σ11 (113)[1-10] symmetric tilt boundary of Au (fcc), in which the guest changes", "Cl at the grain boundaries of Au (fcc), in which the boundary changes", "Cl at the Σ11 (113)[1-10] symmetric tilt boundary of fcc metals, in which the host changes"], "method": "Plane-wave PAW r²SCAN, at a cutoff of 420 eV, with no spin–orbit coupling, zero-point energy or entropy. The periodic cell has 110 sites and one guest for every 0.71 nm² of the boundary, 8.7 Å from its images. Its size is fixed, and its second boundary, whose atoms are held, is 13.8 Å away. The learned potential PET-MAD proposed forms at the boundary from 59 starts. r²SCAN relaxed 6 of those forms, mostly the likeliest to be lowest. The perfect crystal, in a cell of 108 sites, was searched likewise. The starts had the guest both on sites and in holes, and an atom that it replaces goes to the perfect crystal. A guest beside a vacancy wasn't tried, and a large one may lie lower there. Relaxations ran to 0.015 eV/Å, looser than the program's default, on 6 k-points with a Gaussian smearing of 0.25 eV. Each energy is a single point on 29 k-points, at a smearing of 0.15 eV, with a search for lower electronic states, extrapolated to no smearing. In those the program solves a few k-points and interpolates to the rest, which isn't its default, and the search's trials take a coarser mesh. The other cells' meshes are about as dense. The other methods are such single points on r²SCAN's lowest structures, scaled to their own volume of Au: PBEsol (390 eV, lengths × 0.9893) and RPBE (390 eV, lengths × 1.0183). Neighbours are an element's atoms up to 1.25 times as far as its nearest. A segregation energy is a form's energy less that of the guest's lowest form in the perfect crystal, so a negative one means that the boundary binds it. Whether the guest would dissolve or precipitate isn't tested.", "known_errors": "In our tests on 14 cases in metals, twice the area moved the lowest segregation energy by 0.04 eV on average (6% of the mean size, and at most 0.20 eV), and the change in the work of separation by 0.05 eV on average (5% of the mean size, and at most 0.39 eV). Harder searches on other potentials found a form over 0.05 eV lower, in the bulk or at the boundary, in none of 40 random cases, and on the faces in 1 of 40.", "lab_check": "This sort missed its lab check, of segregation energies in metals. Differences between guests' enthalpies in one metal were off by 0.43 eV, or 139% of their measured size. The median of three of our higher-energy boundaries stood for a polycrystal. Ours is the lowest site's energy at 0 K, while a measurement is made hot, and averages over many sites.", "clean_boundary": {"method": "r²SCAN", "crystal": "fcc", "sigma": 11, "disorientation_deg": 50.48, "energy_J_m2": 0.129, "excess_volume_A": 0.14, "work_of_separation_J_m2": 2.0, "roomiest_hole_radius_A": 2.22, "roomiest_hole_radius_in_the_bulk_A": 2.06, "repeat_in_coincidence_cells": 1, "found_by": "A search of 3,383 trials on interatomic potentials, ranked by the learned PET-MAD, varied the grains' slide, the boundary's number of atoms and its repeat, at the crystal's composition. r²SCAN relaxed the lowest candidates, and this is the lowest of those that ended soundly, or the simplest that ties with it."}, "in_the_perfect_crystal": [{"form": "in place of Au", "r²SCAN": {"site_without_the_guest": {"neighbours": "12 Au at a mean 2.92 Å", "Voronoi_volume_A3": 17.5}, "guest_to_neighbours_A": {"Au": [2.96, 2.96, 2.96, 2.96, 2.97, 2.97, 2.97, 2.98, 2.98, 2.98, 2.98, 2.98]}, "guest_Voronoi_volume_A3": 18.6, "largest_move_of_the_host_A": 0.06, "guest_Bader_charge_e": -0.44}}], "at_the_boundary": [{"form": "in place of Au, 1.4 Å from the plane", "such_places_per_nm2": 14.18, "r²SCAN": {"site_without_the_guest": {"neighbours": "11 Au at a mean 2.90 Å", "Voronoi_volume_A3": 18.0}, "guest_off_that_site_A": 0.5, "guest_to_neighbours_A": {"Au": [2.54, 2.74, 2.96, 2.96, 3.03, 3.03]}, "guest_Voronoi_volume_A3": 20.0, "largest_move_of_the_host_A": 0.24, "guest_Bader_charge_e": -0.44, "segregation_energy_eV": -0.36}}, {"form": "in place of Au, on the plane (the roomiest site)", "such_places_per_nm2": 7.09, "r²SCAN": {"site_without_the_guest": {"neighbours": "12 Au at a mean 2.95 Å", "Voronoi_volume_A3": 18.5}, "guest_off_that_site_A": 0.42, "guest_to_neighbours_A": {"Au": [2.75, 2.76, 2.98, 2.99, 3.0, 3.01, 3.03, 3.04, 3.29, 3.29, 3.3, 3.3]}, "guest_Voronoi_volume_A3": 20.1, "largest_move_of_the_host_A": 0.16, "guest_Bader_charge_e": -0.44, "segregation_energy_eV": -0.22}}, {"form": "in place of Au, 2.5 Å from the plane", "such_places_per_nm2": 14.18, "r²SCAN": {"site_without_the_guest": {"neighbours": "12 Au at a mean 2.92 Å", "Voronoi_volume_A3": 17.6}, "guest_off_that_site_A": 0.48, "guest_to_neighbours_A": {"Au": [2.79, 2.79, 2.79, 2.79, 2.93, 3.01, 3.01, 3.12, 3.26, 3.26, 3.31, 3.31]}, "guest_Voronoi_volume_A3": 19.2, "largest_move_of_the_host_A": 0.21, "guest_Bader_charge_e": -0.44, "segregation_energy_eV": -0.03}}, {"form": "in place of Au, 3.8 Å from the plane (the tightest site)", "such_places_per_nm2": 14.18, "r²SCAN": {"site_without_the_guest": {"neighbours": "12 Au at a mean 2.92 Å", "Voronoi_volume_A3": 17.5}, "guest_to_neighbours_A": {"Au": [2.93, 2.93, 2.93, 2.97, 2.97, 2.98, 2.98, 2.99, 2.99, 3.0, 3.0, 3.03]}, "guest_Voronoi_volume_A3": 18.6, "largest_move_of_the_host_A": 0.09, "guest_Bader_charge_e": -0.44, "segregation_energy_eV": 0.01}}, {"form": "near a site of Au, whose atom it has pushed into a hole, on the plane", "such_places_per_nm2": 7.09, "r²SCAN": {"site_without_the_guest": {"neighbours": "12 Au at a mean 2.95 Å", "Voronoi_volume_A3": 18.5}, "guest_off_that_site_A": 1.08, "guest_to_neighbours_A": {"Au": [2.56, 2.57, 2.65, 2.67, 2.91, 2.94]}, "guest_Voronoi_volume_A3": 19.1, "largest_move_of_the_host_but_for_the_pushed_atom_A": 0.68, "guest_Bader_charge_e": -0.42, "segregation_energy_eV": 1.07}}, {"form": "near a site of Au, whose atom it has pushed into a hole, 1.3 Å from the plane", "such_places_per_nm2": 14.18, "r²SCAN": {"site_without_the_guest": {"neighbours": "11 Au at a mean 2.90 Å", "Voronoi_volume_A3": 18.0}, "guest_off_that_site_A": 0.62, "guest_to_neighbours_A": {"Au": [2.54, 2.61, 2.69, 2.72, 2.89, 3.12]}, "guest_Voronoi_volume_A3": 19.2, "largest_move_of_the_host_but_for_the_pushed_atom_A": 0.65, "guest_Bader_charge_e": -0.42, "segregation_energy_eV": 1.22}}], "lowest_form": {"segregation_energy_eV": {"r²SCAN": -0.36, "PBEsol": -0.36, "RPBE": -0.34}, "agreement": "The methods agree on the sign. In r²SCAN, PBEsol and RPBE the boundary binds the guest. They span 0.02 eV, or 6% of the largest."}, "cohesion": {"method": "The cell is parted at the weakest cut that was found for the clean boundary (others may be as weak) by 13 Å of vacuum, with a dipole correction, and relaxed. The change in the work of separation is the guest's energy on the faces less that in its lowest form at the boundary (Rice and Wang's measure), so a positive one strengthens it and a negative one embrittles it. This is ideal brittle parting, with no plasticity, and it matters only as far as the guest gathers there. r²SCAN relaxed 6 of the potential's forms on the faces.", "lab_check": "This sort passed its lab check, of the sign of a guest's effect on cohesion in metals. Most of those measurements are loose, and the size of the change is unchecked.", "with_the_guest_in_its_lowest_form_on_or_just_under_either_face": {"form": "added, 1.9 Å beyond the outermost plane of a face", "r²SCAN": {"guest_to_neighbours_A": {"Au": [2.46, 2.46]}, "largest_move_of_the_host_A": 0.31, "guest_Bader_charge_e": -0.42, "change_in_work_function_eV": 0.46, "segregation_energy_eV": -2.58}, "change_in_work_of_separation_eV_per_guest": {"r²SCAN": -2.22, "PBEsol": -2.41, "RPBE": -2.11}, "at_this_coverage": {"r²SCAN": {"J_m2": -0.5, "percent_of_the_clean_work": -25.2}}, "agreement": "The methods agree on the sign. In r²SCAN, PBEsol and RPBE it lowers the work of separation of the boundary. They span 0.30 eV, or 12% of the largest."}, "with_the_guest_left_where_that_cut_finds_it": {"form": "1.8 Å beyond the outermost plane of a face, with one Au site left empty 3.3 Å away", "r²SCAN": {"site_without_the_guest": {"neighbours": "10 Au at a mean 2.92 Å"}, "guest_off_that_site_A": 3.34, "guest_to_neighbours_A": {"Au": [2.44, 2.44]}, "largest_move_of_the_host_A": 0.28, "guest_Bader_charge_e": -0.42, "change_in_work_function_eV": 0.41, "segregation_energy_eV": -2.16}, "change_in_work_of_separation_eV_per_guest": {"r²SCAN": -1.8, "PBEsol": -1.86, "RPBE": -1.91}, "at_this_coverage": {"r²SCAN": {"J_m2": -0.41, "percent_of_the_clean_work": -20.4}}, "agreement": "The methods agree on the sign. In r²SCAN, PBEsol and RPBE it lowers the work of this parting, which isn't the easiest. They span 0.11 eV, or 6% of the largest."}}, "structure": {"about": "The lowest form at the boundary, relaxed in r²SCAN, in Å, from the guest outwards. The boundary is normal to z.", "cell": [[7.291, 4.836, 0.0], [-7.291, 4.836, 0.0], [0.0, 0.0, 27.644]], "atoms": "Cl 0.00 0.00 0.00; Au 0.00 -0.50 2.49; Au 0.00 2.55 0.99; Au -1.52 1.98 -1.59; Au 1.52 1.98 -1.59; Au -2.99 -0.25 -0.41; Au 2.99 -0.25 -0.41; Au -1.48 -2.64 1.03; Au 1.48 -2.64 1.03; Au 0.00 -2.85 -1.51; Au 1.45 -0.69 -2.82; Au -1.45 -0.69 -2.82; Au -2.89 -0.37 2.34; Au 2.89 -0.37 2.34; Au -2.92 2.30 0.98; Au 2.92 2.30 0.98; Au -1.44 1.82 3.48; Au 1.44 1.82 3.48; Au 0.00 1.48 -4.03; Au -2.87 -2.85 -1.53; Au 2.87 -2.85 -1.53; Au 0.00 -3.09 3.54; Au 0.00 4.12 -2.88; Au -1.48 -0.82 4.85; Au 1.48 -0.82 4.85; Au 2.92 1.51 -4.07; Au -2.92 1.51 -4.07; Au 4.35 -0.68 -2.89; Au -4.35 -0.68 -2.89; Au 1.45 -3.31 -4.04; Au -1.45 -3.31 -4.04; Au 0.00 -1.14 -5.31; Au -5.85 -0.27 -0.42; Au 5.85 -0.27 -0.42; Au -4.35 1.84 3.52; Au 4.35 1.84 3.52; Au 0.00 1.41 6.01; Au 2.92 -1.15 -5.35; Au -2.92 -1.15 -5.35; Au -5.77 -0.37 2.38; Au 5.77 -0.37 2.38; Au 0.00 4.01 4.83; Au -4.38 -0.80 4.84; Au 4.38 -0.80 4.84; Au 1.45 3.70 -5.34; Au -1.45 3.70 -5.34; Au 1.45 1.06 -6.54; Au -1.46 1.06 -6.54; Au -2.91 1.42 6.02; Au 2.91 1.42 6.02; Au -1.46 -3.43 6.03; Au 1.46 -3.43 6.03; Au 0.00 -1.23 7.30; Au 0.00 -3.77 -6.53; Au 4.38 1.06 -6.54; Au -4.38 1.06 -6.54; Au 2.92 -1.22 7.30; Au -2.92 -1.22 7.30; Au 1.45 -1.59 -7.81; Au -1.45 -1.59 -7.81; Au 1.45 3.61 7.31; Au -1.45 3.61 7.31; Au 0.00 3.25 -7.82; Au 1.46 0.99 8.50; Au -1.46 0.99 8.50; Au 0.00 0.61 -9.01; Au 4.38 -1.59 -7.83; Au -4.38 -1.59 -7.83; Au 0.00 -3.84 8.51; Au 2.92 0.61 -9.01; Au -2.92 0.61 -9.01; Au 4.37 0.99 8.51; Au -4.37 0.99 8.51; Au 1.46 -1.64 9.79; Au -1.46 -1.64 9.79; Au 0.00 3.20 9.80; Au 0.00 -2.04 -10.33; Au 5.83 0.62 -9.00; Au -5.83 0.62 -9.00; Au 1.46 2.80 -10.33; Au -1.46 2.80 -10.33; Au 4.37 -1.64 9.79; Au -4.37 -1.64 9.79; Au 2.91 -2.04 -10.33; Au -2.92 -2.04 -10.33; Au 0.00 0.58 10.97; Au 2.91 0.58 10.97; Au -2.92 0.58 10.97; Au 1.46 0.16 -11.47; Au -1.46 0.17 -11.47; Au 4.37 0.17 -11.47; Au -4.38 0.17 -11.47; Au 0.00 -4.67 -11.47; Au 5.83 0.58 10.98; Au -5.83 0.58 10.98; Au 0.00 -2.05 12.30; Au 1.46 2.79 12.30; Au -1.46 2.79 12.30; Au 2.91 -2.05 12.30; Au -2.92 -2.05 12.30; Au 0.00 2.38 -12.84; Au 1.46 -2.46 -12.84; Au -1.46 -2.46 -12.84; Au 2.91 2.38 -12.84; Au -2.92 2.38 -12.84; Au 1.46 0.16 13.43; Au -1.46 0.17 13.43; Au 4.37 0.17 13.43; Au -4.38 0.17 13.43; Au 0.00 -4.67 13.43"}, "run_times": ["relaxations with the learned potential PET-MAD, which propose the guest's sites, 3 runs (108 to 110 atoms): 121 to 296 s each on 16 vCPUs (AMD EPYC).", "r²SCAN relaxation, 14 runs (108 to 111 atoms): 86 to 1,347 s each on 8 vCPUs (AMD EPYC, Intel Xeon).", "r²SCAN single point, with a search for lower electronic states, in the DFT code (108 atoms): 35 s on one H200.", "r²SCAN single point, with a search for lower electronic states, in the DFT code, 2 runs (108 to 110 atoms): 400 to 636 s each on 16 vCPUs (Intel Xeon, Intel Xeon Platinum 8488C).", "PBEsol stresses of the perfect crystal, for its lattice, in the DFT code (1 atoms): 5 s on 16 vCPUs (AMD EPYC).", "PBEsol single point, with a search for lower electronic states, in the DFT code, 6 runs (108 to 111 atoms): 19 to 31 s each on one H100.", "PBEsol single point, with a search for lower electronic states, in the DFT code (108 atoms): 198 s on 16 vCPUs (Intel Xeon).", "RPBE stresses of the perfect crystal, for its lattice, in the DFT code (1 atoms): 8 s on 16 vCPUs (AMD EPYC).", "RPBE single point, with a search for lower electronic states, in the DFT code, 6 runs (108 to 111 atoms): 21 to 30 s each on one H100.", "RPBE single point, with a search for lower electronic states, in the DFT code (108 atoms): 96 s on 16 vCPUs (AMD EPYC).", "r²SCAN single point, with a search for lower electronic states, in the DFT code, 9 runs (110 to 111 atoms): 35 to 78 s each on one H100.", "r²SCAN relaxation, 10 runs (110 to 111 atoms): 13 to 46 s each on one H100."]}